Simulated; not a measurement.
{"series": "Local modes of Mo_W–H_i(+1) across hosts", "what_changes": "the host", "about": "These values are gathered from the members' own records, and the series may have further members that aren't given here. A pair of members is compared in the methods that have both. The methods disagree on it if two put it in opposite orders, each by more than any stated margin, and it's otherwise too close to tell if one is within that margin. Signs are counted likewise. A percentage is null where the mean size is within the margin. Agreement between methods doesn't show that they're right.", "quantities": [{"quantity": "the harmonic wavenumber of the highest local vibrational mode of the defect's light atoms and their neighbours, in cm⁻¹", "methods_and_checks": ["Plane-wave PAW DFT in VASP, by finite displacements, in cells of 64 to 224 sites. Each method relaxes the defect itself, on one fixed lattice. A mode counts as local only outside the host's phonon bands, so a defect with none may still vibrate faster than one whose mode lies in a gap between them. Another method's value is for the mode that is highest in r²SCAN, though it may not be that method's own highest. It's r²SCAN's value times their ratio, which may be from a smaller cell or fewer k-points. A small v is a vacancy. For modes of H, r²SCAN passed a check against 43 measured lines, mostly stretches, in Si, Ge, III–V and II–VI compounds and oxides. Taking the anharmonic fundamental where one is given, it was 3.3% off on average and 12% at worst, and its changes between defects in one host were 15% off, with the right sign in all 61 that were over 3%. Ten of those stretches have only a harmonic value, which was 5% too high on average. With the same anharmonic shifts, HSE06 was about 4% off (mostly too high), PBEsol 6% (mostly too low) and RPBE 3%."], "members": [{"member": "bulk 2H-WSe₂", "note": "In r²SCAN it lies 332% above the host's phonon bands. The light atom with the largest share is H (100%), which is nearest to W at 1.91 Å and W at 1.91 Å.", "r²SCAN": 1353.0, "HSE06": 1368.0, "PBEsol": 1357.0, "RPBE": 1350.0}, {"member": "bulk 2H-WS₂", "note": "In r²SCAN it lies 254% above the host's phonon bands. The light atom with the largest share is H (100%), which is nearest to W at 1.85 Å and W at 1.85 Å.", "r²SCAN": 1590.0, "HSE06": 1604.0, "PBEsol": 1582.0, "RPBE": 1581.0}], "agreement": {"margin": 10.0, "all methods": {"on_each_member's_sign": {"agree": 2, "disagree": 0}, "on_each_pair's_order": {"agree": 1, "disagree": 0}}, "HSE06 against r²SCAN": {"on_each_member's_sign": {"agree": 2, "disagree": 0}, "on_each_pair's_order": {"agree": 1, "disagree": 0}, "mean_difference": 14.5, "mean_absolute_difference_as_percent_of_the_mean_size": 1.0, "mean_absolute_difference_in_changes_between_members_as_percent_of_their_mean_size": 0.4}, "PBEsol against r²SCAN": {"on_each_member's_sign": {"agree": 2, "disagree": 0}, "on_each_pair's_order": {"agree": 1, "disagree": 0}, "mean_difference": -2.0, "mean_absolute_difference_as_percent_of_the_mean_size": 0.4, "mean_absolute_difference_in_changes_between_members_as_percent_of_their_mean_size": 5.1}, "RPBE against r²SCAN": {"on_each_member's_sign": {"agree": 2, "disagree": 0}, "on_each_pair's_order": {"agree": 1, "disagree": 0}, "mean_difference": -6.0, "mean_absolute_difference_as_percent_of_the_mean_size": 0.4, "mean_absolute_difference_in_changes_between_members_as_percent_of_their_mean_size": 2.5}}}]}